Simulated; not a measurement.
{"formula": "CsEuVS4", "space_group": "P2_1/m", "property": "orbital make-up of the electronic states", "method": {"name": "r²SCAN+rVV10, with Löwdin's projections of the states", "program": "our DFT code", "known_error": "In our tests on 61 crystals, our DFT code and VASP agreed within 0.05 eV on a centre and 1 point on a share nine times in ten, but another choice of orbitals often changes a share by 10 to 60% of itself, and typically moves a centre by 0.1 eV, or by 0.3 for an early metal's d and 0.7 for a metal's p."}, "notes": ["Our DFT code projects the states on free atoms' orbitals, made orthogonal by Löwdin's method, and our own script averages over energy, so counts and shares are approximate.", "A shell's centre is the mean energy of the middle 80% of its filled states, over all its element's atoms, and its marks are the means around their 10% and 90% points. Its count includes its share of the bonds, so a formally empty shell has one too.", "Energies are from the valence-band top, and states are counted down to −12 eV, or −17 for Cs 5p, Eu 5d, V 3d and S 3p. A shell may have gaps between its marks, so its centre is a mean and needn't be a level. Weight in a distant band can pull a mark far out, and the centre too.", "The shares of the highest filled and the lowest empty state are means over any states that are degenerate with them. Those within 0.3 eV can differ, since a flatter band nearby can outweigh that state.", "The rest of the states lies in shells that aren't named, such as most elements' outer s, or in no orbital, as between the atoms. Most metals' empty p shells aren't projected on, so their neighbours' counts and shares take in part of that weight.", "The empty d shell of Cs isn't projected on, so the other atoms' shares take in part of that weight.", "The d shell of Eu is wide enough to take in part of the neighbours' states, so its weight in the filled states can be too high.", "These states are calculated without spin–orbit coupling, which would split Cs 5p and Eu 4f.", "The remaining notes are on the crystal's structure and ground state.", "r²SCAN can make the volume of a compound of divalent Eu 5% too small.", "r²SCAN puts europium's filled 4f states too high, so the real gap may be much wider than r²SCAN's.", "r²SCAN+rVV10 can choose the wrong magnetic order, or give one to a crystal that really has none."], "caution": "The crystal's structure or ground state is in some doubt; see the notes after the results.", "structure": {"cell": {"a": 6.5, "b": 6.682, "c": 9.459, "beta": 109.22}, "sites": [["Cs", "2e", 0.214, 0.25, 0.4315], ["Eu", "2e", 0.2705, 0.25, 0.9589], ["V", "2e", 0.6981, 0.25, 0.8253], ["S", "2e", 0.8934, 0.25, 0.0571], ["S", "2e", 0.8987, 0.25, 0.6847], ["S", "4f", 0.5174, 0.0045, 0.2163]], "relaxed_in": "r²SCAN+rVV10", "starting_structure": "a guess, made by putting other elements into another crystal's structure, and relaxing or resizing it with learned potentials"}, "values": {"filled_shells": {"Cs 5p": {"electrons_per_atom": 6.0, "centre_eV": -8.79, "lower_mark_eV": -8.9, "upper_mark_eV": -8.5}, "Eu 5d": {"electrons_per_atom": 1.5, "centre_eV": null, "lower_mark_eV": null, "upper_mark_eV": -2.1}, "Eu 4f": {"electrons_per_atom": 6.8, "centre_eV": -0.15, "lower_mark_eV": -0.3, "upper_mark_eV": -0.1}, "V 3d": {"electrons_per_atom": 3.7, "centre_eV": -3.69, "lower_mark_eV": null, "upper_mark_eV": -2.5}, "S 3p": {"electrons_per_atom": 4.6, "centre_eV": -3.27, "lower_mark_eV": -4.5, "upper_mark_eV": -2.0}}, "shares_within_0.3_eV_of_the_valence_band_top_percent": {"Eu 4f": 95, "V 3d": 3, "S 3p": 2}, "shares_within_0.3_eV_of_the_conduction_band_bottom_percent": {"V 3d": 59, "S 3p": 19, "Eu 4f": 13, "Eu 5d": 4, "the rest": 5}, "shares_of_the_highest_filled_state_percent": {"Eu 4f": 90, "S 3p": 9}, "shares_of_the_lowest_empty_state_percent": {"V 3d": 45, "Eu 4f": 38, "S 3p": 10, "Eu 5d": 2, "the rest": 5}, "other_spins_edge_below_the_valence_band_top_eV": 1.5, "other_spins_edge_above_the_conduction_band_bottom_eV": 0.29, "top_and_bottom_have_opposite_spins": false}, "ground_state": {"method": "r²SCAN+rVV10", "program": "our DFT code", "energy_above_hull_meV_per_atom": 0, "magnetic_order": "ferromagnetic", "kind_of_order_is_decided_in_this_method": false}, "notes_on_the_results": {"notes": ["Part of Eu 5d lies far down, among the s bands, which pull its lower mark down to −13.1 eV, and can pull its centre too, which comes out at −5.32 eV, so neither is given as a value.", "Part of V 3d lies far down, among the s bands, which pull its lower mark down to −6.8 eV, so that isn't given as a value.", "The highest energy at which Cs 5p holds most of the states is −8.63 eV, and the next band begins 3.60 eV above that.", "The remaining notes are on the crystal's structure and ground state.", "Learned potentials relaxed some other structures of this formula and put them higher, and DFT didn't calculate them, so one may still be lower.", "The magnetic order is undecided, since the lowest states are too close to rank with confidence."]}, "run_times": {"this_property": ["Our DFT code, r²SCAN+rVV10 single point with density of states (14 atoms, 100 k-points, 567-point k-mesh for the density of states, spin-polarised): 2.2 min on 16 vCPUs (Intel Xeon)."]}}